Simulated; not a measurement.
{"property": "local vibrational modes of a defect", "host": "4H-SiC", "formula": "SiC", "defect": "Sc on a site of Si paired with an interstitial F", "symbol": "Sc_Si–F_i", "charge": "0", "space_group_of_the_host": "P6_3mc", "series": ["Local modes of an interstitial F paired with another defect, in 4H-SiC", "Local modes of Sc_Si–F_i in 4H-SiC, by charge", "Local modes of Sc_Si–F_i(0) across hosts"], "method": "Every value is calculated by DFT, and not measured, in the plane-wave PAW program VASP 6.6.1, and is in the meta-GGA r²SCAN unless it's under another method's name. The cell has 96 sites, on the lattice of r²SCAN in our DFT code, with one mean-value k-point, a cutoff of 500 eV and the PAW files C_GW_new, F_GW_new, Sc_sv_GW and Si. Each run began with a rough one in PBEsol. The form and spin that it starts from were the lowest at this charge in HSE06, in a search of many sites, shapes and spins in our DFT code, on an earlier build, in which this charge is stable for some Fermi levels. That leaves out states whose carrier spreads into the host's bands. Such a search misses a lower form in about 4% of cases. r²SCAN relaxed that start, and moved the light atom (F#1) by ±0.02 Å along three axes. The other force constants began as the perfect supercell's in r²SCAN, with guessed springs for new bonds. Those that a local mode needs were then calculated, by further moves along it, until at least 95% of it lay along calculated moves. That analysis is by our own code. To compare methods, the screened hybrid HSE06 and the GGAs PBEsol and RPBE were each set to relax the defect in that cell, and to move it there along the highest of those modes, up to three (only the highest of a degenerate set), allowing for a small change in their shape. All keep that one lattice. Each method's own would change its values. There is no dispersion term, spin–orbit coupling, temperature or zero-point expansion of the lattice.", "lab_check": "For modes of heavier atoms, r²SCAN passed a check against 45 measured lines in semiconductors, with none in an oxide. It found no mode for one. Its harmonic values of the rest were 2.0% off on average and 9% at worst, and its changes between defects in one host were 8% off, with the right sign in 269 of the 270 that were over 3%. HSE06 was about 2% off, and PBEsol and RPBE 3 to 4% too low. Over both H and heavier atoms, 45 isotope shifts were 4.6% off. Most of the measured lines were read in abstracts, reviews and tables, and no mode in a gap of the host's bands was among them.", "known_error": "In 95 defects in oxides, nitrides and other crystals with wide gaps, a cell of about twice this size changed local modes by 0.5% on average and 2.6% at most, but for one that relaxed otherwise. A 2×2×2 k-mesh changed those of about 120 defects by 0.2% on average and 3% at most. Harder PAW files at 950 eV changed 115 defects' modes by 0.5% on average and 7% at most. Moving every atom changed three defects' by at most 0.2%. A mode near a band's edge can count as local in one cell and not in another, and one can be missed if it's weakly localised, above all in a gap, or if it lies mostly on a displaced neighbour. Under 1,000 cm⁻¹ HSE06's values, which come from its forces, are now and then rough. ", "definitions": "A local mode here lies outside the perfect crystal's phonon bands (over 1% above their top, or in a gap and 2.5% clear of them), and has at least 30% of its kinetic energy on the light atoms and their neighbours. The defect's other atoms may have modes of their own, which are given apart, and only where they were calculated and lie over 2% above the bands. The point group is that of the atoms within about 3 Å of the defect, to 0.05 Å. Modes that it makes degenerate are given as one, at their mean, since the cell's shape and its k-points can split them, and can lower the point group too. Wavenumbers are harmonic unless they're called anharmonic, and are for each element's commonest isotope. Whether a mode shows in infrared absorption or Raman scattering isn't calculated. A light atom's force constants and own wavenumbers are with every other atom held, along its three principal axes, and aren't lines of a spectrum. Its quartiles are those of the wavenumbers among which its kinetic energy along that axis is shared once all atoms move. Inside the host's bands these are rough, since they rest mostly on the perfect crystal's force constants, and are no sharp lines. A small v is a vacancy.", "structure_in_r²SCAN": {"shape": "One F lies 0.99 Å from a 4-fold site of C, with 1 C at 1.43 Å and 1 Sc at 1.87 Å. One Sc lies 0.90 Å from a 4-fold site of Si, with 1 F at 1.87 Å, 4 C at 2.07 to 2.20 Å and 3 Si at 2.57 to 2.58 Å. Those two atoms are 1.87 Å apart.", "point_group": "C1", "atoms_Å": {"F#1": "0.000 0.000 0.000", "C#2": "-0.168 -0.242 1.398", "Sc#3": "-0.168 -0.246 -1.848"}, "largest_force_left_eV/Å": 0.003}, "electrons_in_r²SCAN": {"net_spin_μB": 0, "least_gap_within_one_spin_at_the_k_point_eV": 2.61, "energies_of_other_net_spins_above_it_unrelaxed_eV": {"2 μB": 2.61}}, "top_of_the_host's_phonon_bands_in_r²SCAN": "956 cm⁻¹, from the force constants of a perfect cell of 160 sites. Those lack the long-range field of the longest longitudinal optical waves, which may lie higher, or in a gap. Without that field a gap among the optical bands can also close, and a mode in it then isn't listed.", "local_modes": [{"r²SCAN_wavenumber_cm⁻¹": 1034, "degeneracy": 1, "lies": "8% above the host's phonon bands", "motion": "It mainly stretches C#2–F#1.", "shares_of_its_kinetic_energy": {"F#1": 0.52, "C#2": 0.39}, "moves_for_a_longest_of_1": {"F#1": "0.04 0.05 -0.92", "C#2": "-0.19 -0.28 0.94", "Sc#3": "0.01 0.02 0.09"}, "changes_of_bonds_with_those_moves": {"F#1–C#2": 1.9, "F#1–Sc#3": -0.98}, "direction_of_F#1's_move": "4° from the c axis", "isotopes_in_r²SCAN": [{"change": "¹³C in place of ¹²C at C#2", "wavenumber_cm⁻¹": 1019, "shift_cm⁻¹": -14.9}], "by_method_cm⁻¹": {"r²SCAN": 1034, "HSE06": 1087, "PBEsol": 1009, "RPBE": 987}, "methods'_range_as_%_of_their_mean": 9.7}], "light_atoms_in_r²SCAN": [{"atom": "F#1", "neighbours_Å": {"C#2": 1.428, "Sc#3": 1.872}, "angle_between_them_°": 159, "principal_axes": [{"axis": "-0.03 -0.04 1.00", "force_constant_eV/Å²": 50.1, "own_wavenumber_cm⁻¹": 847, "quartiles_cm⁻¹": [640, 1030, 1030]}, {"axis": "0.61 0.79 0.05", "force_constant_eV/Å²": 1.93, "own_wavenumber_cm⁻¹": 166, "quartiles_cm⁻¹": [100, 100, 100]}, {"axis": "0.79 -0.62 0.00", "force_constant_eV/Å²": 1.21, "own_wavenumber_cm⁻¹": 131, "quartiles_cm⁻¹": [70, 70, 70]}]}], "bonds_by_method_Å": {"F#1–C#2": {"r²SCAN": 1.428, "HSE06": 1.41, "PBEsol": 1.43, "RPBE": 1.445}}, "host_crystal": {"primitive_cell_Å": ["3.0779 0.0000 0.0000", "-1.5390 2.6655 0.0000", "0.0000 0.0000 10.0772"], "supercell_matrices": {"96 sites": [[4, 2, 0], [-2, 2, 0], [1, 2, 1]]}}, "run_times": ["r²SCAN relaxation, force constants and local modes, in VASP, in the small cell (97 atoms): 2,375 s on 16 vCPUs (AMD EPYC).", "HSE06 relaxation and displacements, in VASP, in the small cell (97 atoms): 1,554 s on 32 vCPUs (AMD EPYC).", "PBEsol relaxation and displacements, in VASP, in the small cell (97 atoms): 525 s on 16 vCPUs (Intel Xeon).", "RPBE relaxation and displacements, in VASP, in the small cell (97 atoms): 356 s on 16 vCPUs (AMD EPYC).", "r²SCAN single point at another spin, in VASP, in the small cell (97 atoms): 249 s on 16 vCPUs (Intel Xeon)."]}